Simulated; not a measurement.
{"formula": "SrInNbO5", "space_group": "C2/c", "property": "band gap", "method": {"name": "HSE06, without phonons or spin–orbit coupling, but for the values that name the coupling", "program": "dft"}, "notes": ["HSE06's band edges were sought on its k-mesh, at points where the ground state's bands lie at or near their edges, and where its own levels pointed to a narrower gap. So a place that symmetry doesn't fix is usually taken from those bands, and is only rough.", "Coordinates of k are in the reciprocal axes of the conventional cell."], "values": {"band_gap_eV": 4.18, "gap_type": "indirect, but nearly direct", "valence_top_at": "near k = (0.29, 0, −0.15)", "conduction_bottom_at": "Γ", "least_direct_gap_eV": 4.2, "least_direct_gap_at": "Γ", "band_gap_with_spin_orbit_eV": 4.18}, "structure": {"cell": {"a": 7.104, "b": 9.598, "c": 7.69, "beta": 114.21}, "sites": [["Sr", "4e", 0, 0.3229, 0.25], ["In", "4e", 0, 0.6892, 0.25], ["Nb", "4a", 0, 0, 0], ["O", "4e", 0, 0.0514, 0.25], ["O", "8f", 0.0964, 0.1967, 0.5803], ["O", "8f", 0.2074, 0.4512, 0.9196]], "relaxed_in": "r²SCAN", "starting_structure": "a guess, made by putting other elements into a known structure and scaling its cell"}, "ground_state": {"method": "r²SCAN", "program": "dft", "energy_above_hull_meV_per_atom": 120, "band_gap_eV": 3.15, "magnetic_order": "none"}, "notes_on_the_results": {"notes": ["At their nearest, the two edges' k-points lie 0.25 Å⁻¹ apart.", "Spin–orbit coupling doesn't change the gap in r²SCAN on this structure, and so is taken not to change HSE06's."], "on_the_method": {"known_error": "In our tests on 35 oxides of early transition metals to which it gave over 4 eV, HSE06's gap was always wider than the measured one, mostly an edge of absorption, by 1.0 eV on average."}}, "run_times": {"this_property": ["HSE06 single point with band energies (16 atoms, 24 k-points, bands at 4 k-points): 18 s on 16 vCPUs (AMD EPYC).", "r²SCAN+SOC single point with band energies (16 atoms, 45 k-points, with a search for the band edges over many further k-points): 18 s on 16 vCPUs (AMD EPYC).", "Together these used 9.6 vCPU-minutes.", "Of these, the runs added for a study of the band edges with spin–orbit coupling (methods run: r²SCAN+SOC) used 4.8 vCPU-minutes.", "A calculation may also rest on runs that weren't added for it."]}}